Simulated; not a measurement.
{"formula": "Mn6GaAl", "space_group": "P4/mmm", "property": "altermagnetism and spin splitting", "method": {"name": "r²SCAN", "program": "dft", "known_error": "Its classing of a given order agreed with a second analysis for all 137 antiferromagnets in our tests, so it is as sure as the calculated order and structure."}, "notes": ["The remaining notes are on the crystal's structure and ground state.", "r²SCAN can give a metal moments that are too large, or that the real one lacks, and can choose the wrong order.", "r²SCAN's large moments on Mn made several metals' volumes over 5% too large in our tests."], "caution": "The crystal's structure or ground state is in some doubt; see the notes after the results.", "values": {"is_altermagnet": false, "largest_spin_moment_within_a_sphere_μB": 3.78}, "structure": {"cell": {"a": 4, "c": 7.09}, "sites": [["Mn", "1a", 0, 0, 0], ["Mn", "1b", 0, 0, 0.5], ["Mn", "4i", 0, 0.5, 0.251], ["Ga", "1c", 0.5, 0.5, 0], ["Al", "1d", 0.5, 0.5, 0.5]], "relaxed_in": "r²SCAN", "starting_structure": "a guess, made by putting other elements into another crystal's structure, and relaxing or resizing it with learned potentials"}, "ground_state": {"method": "r²SCAN", "program": "dft", "energy_above_hull_meV_per_atom": 40, "magnetic_order": "antiferromagnetic"}, "notes_on_the_results": {"notes": ["In the calculated order, spins are opposed in half of the Mn2–Mn3 pairs at 2.67 Å and in all of the Mn1–Mn3 pairs at 2.68 Å. An element's sites are numbered as they come in the structure. The real crystal's pattern can be another.", "It isn't an altermagnet, since a translation takes one spin's atoms to the other's, which makes the two spins' bands the same at every k-point. None of the orders that were searched is one.", "The remaining notes are on the crystal's structure and ground state.", "Learned potentials relaxed some other structures of this formula and put them higher, and DFT didn't calculate them, so one may still be lower.", "In its magnetic order, a distortion shifts atoms by up to 0.09 Å, which is averaged out in the structure that is given."]}}